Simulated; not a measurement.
{"reaction": "GeH4 + CH3CH(CH3)OH → GeH3OCH(CH3)2 + H2", "what": "Protolysis in the gas: the CH3CH(CH3)O of CH3CH(CH3)OH takes the place of H on Ge, and that leaves with its H.", "about": "One reaction of two uncharged molecules in the gas. The first is a precursor for atomic layer or chemical vapour deposition, a fragment of one or the product of its earlier exchanges, and the other a co-reactant, etchant, by-product or radical that it may meet. Such reactions run where doses overlap, and are only analogues of those on a surface. The reaction was listed by rule, so the same pair may react faster in another way, and its molecules may never have been made. Each is taken as a monomer, though some, such as BH3 and many of Al's, dimerise. Formulas show which atoms are joined, and no multiple bonds.", "method": {"program": "PySCF 2.15.1, in Gaussian basis sets with density fitting. Elements beyond Kr have scalar-relativistic core potentials, and lighter ones no relativity.", "search": "The learned potential OrbMol-v2 searched each molecule's shapes, conformers and spins. It sought the path from random guesses with the bonds half made, and by drawing the free molecules together, and followed each saddle down on both sides. Isomers of one complex are taken to interconvert freely.", "structures": "The lowest few forms of each molecule and the lowest path's saddles were relaxed in ωB97X-D3(BJ), in def2-TZVP with def2-SVP on C and H. So were that path's intermediates, and the reactants' complex and the deepest one where the potential binds them by over 34 kJ/mol, in one whole spin. That functional also gave the harmonic vibrations (by finite differences), the dipoles, the Mayer bond orders and the Hirshfeld charges, whose free atoms are spherical, spin-restricted Hartree–Fock ones.", "energies": "Single points on those structures in def2-TZVPD, with no counterpoise correction. ωB97M-V is the main method, and each molecule has the spin that is lowest in it. Open shells are unrestricted, and so is a singlet saddle, pair's complex or molecule with a partly filled d shell, where ωB97X-D3(BJ) finds that lower. Those states were tested for stability only in that functional, from which the others start. The d⁰ molecules of Cr, Ru and Os were tested too, unless a doubt says otherwise, but are taken as open shells only where all four functionals prefer that by 8 kJ/mol or more, since exact exchange favours it. Other singlet molecules are restricted and untested. r²SCAN has no exact exchange, and usually puts barriers too low. Spin–orbit coupling is left out, but for the levels of free O, OH and halogen atoms, which are from separate first-order PBE0 runs in our DFT code.", "CCSD(T)": "On restricted Hartree–Fock orbitals with a frozen core, in def2-TZVPP, plus MP2's change on going to def2-QZVPP. It isn't extrapolated to a complete basis. Transition metals' outer s and p shells, and the d shells of Ga to Br and In to I, are correlated in these valence bases with no counterpoise correction, which overbinds their saddles and complexes (by up to 26 kJ/mol, or 39%, in a few tests in MP2).", "thermal_terms": "Ideal gases at 1 bar, of rigid rotors with unscaled harmonic vibrations, each in one conformer. The entropy of modes under about 100 cm⁻¹ is damped by Grimme's formula. All the methods share these terms.", "rates": "Transition-state theory from the free reactants over each saddle, with Eckart's tunnelling. That is in series with their meeting, as hard spheres 5 Å across, and with the products' parting, by detailed balance with such a meeting (or for a single product, with its falling apart at kT/h). They're forward rates, in the limit of high pressure, with any complex in a steady state. An error of 10 kJ/mol changes one eightfold at 300 °C. The shared entropies' error can be tenfold too, and isn't in the spread."}, "known_errors": ["Against measurements on small molecules, ωB97M-V missed three of our five marks. Its reaction enthalpies are off by 7 kJ/mol on average (8%) in 27 cases with no transition metal, which passed, and by 20 (24%) in 14 with one, which missed. Its 16 rates of abstraction are off threefold on average, which passed. Its 12 other rates are off twentyfold, and their changes between like cases by 106%, which missed. The worst are its only two of transition metals: Ti(NMe2)4 with NH3 is ten million times too slow, for no known reason, and Fe(CO)4 with H2, which changes spin, 20,000 times too fast. Its 20 activation energies are off by 7 kJ/mol (42%), which missed. In that order CCSD(T), which lacks that Ti case, is off by 6%, 16%, elevenfold, eightfold and 21%. Four more cases have no calculated rate. Nearly all the rates are of silanes and germanes, and none is of Mo, W, Ru, Rh or Ir, nor of an exchange between centres, a silylation, an addition to an oxo or a transfer of O.", "In 47 random cases with a rate, most of them small, a separate search from other random starts gave one over ten times higher in 1 (2%), by 300,000 times, and over ten times lower in 2.", "DFT refines only the potential's lowest saddle for a stage, unless that fails. "], "molecules": {"GeH4": {"spin": "singlet", "reacting_bonds": ["Ge–H 1.53 Å, order 0.96"], "charges_e": ["Ge +0.24"], "dipole_D": 0.0, "symmetry_number": 12}, "CH3CH(CH3)OH": {"spin": "singlet", "reacting_bonds": ["H–O 0.96 Å, order 0.98"], "dipole_D": 1.7, "symmetry_number": 1}, "GeH3OCH(CH3)2": {"spin": "singlet", "reacting_bonds": ["Ge–O 1.78 Å, order 0.99"], "charges_e": ["Ge +0.37"], "dipole_D": 1.2, "symmetry_number": 1}, "H2": {"spin": "singlet", "reacting_bonds": ["H–H 0.76 Å, order 1.00"], "dipole_D": 0.0, "symmetry_number": 2}}, "reaction_enthalpy_at_298_K_kJ_mol": {"ωB97M-V": -11.2, "PW6B95-D3(BJ)": -11.7, "PBE0-D3(BJ)": -5.8, "r²SCAN-D4": -14.9, "CCSD(T)": -13.9, "range": "9.1 kJ/mol, 79% of their mean size", "signs": "agree"}, "of_which_zero_point_kJ_mol": -15.7, "reaction_entropy_at_298_K_J_mol_K": -24.1, "ωB97M-V_reaction_free_energy_at_1_bar_kJ_mol": {"100 °C": -1.9, "200 °C": 0.6, "300 °C": 2.9, "400 °C": 4.9}, "paths": [{"whole_spin": "singlet", "tries": 144, "path": "The lowest found. A lower one may exist.", "stages": [{"saddle_between": "the reactants' complex and the products' complex, by descents on the potential, whose saddle is like this one", "imaginary_mode_cm-1": "1357i", "enthalpy_over_the_free_reactants_at_298_K_kJ_mol": {"ωB97M-V": 175.3, "PW6B95-D3(BJ)": 174.9, "PBE0-D3(BJ)": 165.9, "r²SCAN-D4": 159.7, "CCSD(T)": 181.9, "range": "22.2 kJ/mol, 13% of their mean size", "signs": "agree"}, "of_which_zero_point_kJ_mol": -6.2, "entropy_at_298_K_J_mol_K": -143.6, "parting": ["Ge–H 1.93 Å, order 0.49", "H–O 1.14 Å, order 0.50"], "forming": ["Ge–O 1.99 Å, order 0.53", "H–H 1.12 Å, order 0.43"], "other_bonds_between_the_two": ["Ge–H 2.05 Å, order 0.13"], "charge_on_the_first_reactants_atoms_e": -0.06, "structure_Å": "Ge 0.00 0.00 0.00; H -0.40 1.38 -0.54; H -0.08 -0.15 1.53; H -1.85 -0.56 -0.06; H 1.51 -0.18 -0.34; C 0.09 -3.49 0.22; H -0.98 -3.73 0.35; H 0.41 -2.85 1.06; H 0.66 -4.43 0.28; C 0.34 -2.81 -1.12; H 1.40 -2.56 -1.21; C -0.09 -3.66 -2.31; H 0.49 -4.60 -2.33; H -1.16 -3.91 -2.25; H 0.09 -3.12 -3.25; O -0.37 -1.55 -1.19; H -1.38 -1.35 -0.69"}]}], "rates": {"°C": [100, 200, 300, 400], "log10_rate_constant_cm3_per_molecule_and_s": {"ωB97M-V": [-37.9, -32.8, -29.4, -27.0], "PW6B95-D3(BJ)": [-37.8, -32.8, -29.4, -27.0], "PBE0-D3(BJ)": [-36.5, -31.8, -28.6, -26.3], "r²SCAN-D4": [-35.7, -31.1, -28.0, -25.8], "CCSD(T)": [-38.8, -33.5, -30.0, -27.5], "range": [3.1, 2.4, 2.0, 1.7]}, "ωB97M-V_log10_chance_per_collision": [-28.4, -23.5, -20.1, -17.7], "ωB97M-V_limited_at_300_°C_by": "a saddle", "ωB97M-V_tunnelling_factor_at_the_highest_saddle": [4.5, 2.3, 1.7, 1.5]}, "run_times": ["search over shapes, conformers and spins, with the learned potential OrbMol-v2, 4 runs (2 to 15 atoms): 10 to 35 s each on 4 vCPUs (AMD EPYC, Intel Xeon).", "ωB97X-D3(BJ) relaxations and vibrations, and single points in four functionals, in PySCF, 3 runs (2 to 12 atoms): 8 to 201 s each on 4 vCPUs (AMD EPYC).", "ωB97X-D3(BJ) relaxations and vibrations, and single points in four functionals, in PySCF (15 atoms): 415 s on 8 vCPUs (AMD EPYC).", "search for a reaction's path, with the learned potential OrbMol-v2, 2 runs (17 atoms): 439 to 448 s each on 16 vCPUs (AMD EPYC).", "ωB97X-D3(BJ) saddle search and vibrations, and single points in four functionals, in PySCF (17 atoms): 539 s on 8 vCPUs (AMD EPYC).", "CCSD(T) in a triple-zeta basis, and MP2 in that and a quadruple-zeta one, in PySCF, 2 runs (15 to 17 atoms): 636 to 1,776 s each on 16 vCPUs (AMD EPYC).", "CCSD(T) in a triple-zeta basis, and MP2 in that and a quadruple-zeta one, in PySCF, 2 runs (2 to 5 atoms): 4 to 44 s each on 4 vCPUs (AMD EPYC).", "CCSD(T) in a triple-zeta basis, and MP2 in that and a quadruple-zeta one, in PySCF (12 atoms): 253 s on 8 vCPUs (Intel Xeon)."]}